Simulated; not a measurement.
{"formula": "Hf3VIr12", "space_group": "P4/mmm", "property": "Bader charges", "method": {"name": "r²SCAN, with Bader's analysis of the density", "program": "our DFT code", "known_error": "In our tests on over 100 crystals, our DFT code's and VASP's mean charges of an element differed by 0.01 e in the median, and by about 0.3 e at most, in perchlorates, where our DFT code's match a calculation with all the electrons."}, "notes": ["Sites are numbered by element in the order of the structure's list, and are given only where an element's atoms differ by 0.05 e or more.", "A Bader charge is not an oxidation state: in a salt it's usually smaller, and in an alloy it also counts how the atoms share the space.", "Our own script averages the atoms' charges, and gives any maximum of the density on a bond between two like atoms of a non-metal or metalloid to those atoms.", "Electrons between the atoms, as in an electride, count as an atom's unless the density has a maximum there.", "The values leave out spin–orbit coupling."], "values": {"mean_charges_e": {"Hf": 1.9, "V": 1.42, "Ir": -0.59}, "charges_of_unlike_sites_e": {"Ir1": -0.66, "Ir2": -0.4, "Ir3": -0.66, "Ir4": -0.63, "Ir5": -0.55}, "mean_basin_volumes_Å3": {"Hf": 10.8, "V": 8.5, "Ir": 16.5}}, "structure": {"cell": {"a": 3.908, "c": 15.658}, "sites": [["Hf", "1a", 0, 0, 0], ["Hf", "2g", 0, 0, 0.2525], ["V", "1b", 0, 0, 0.5], ["Ir", "1c", 0.5, 0.5, 0], ["Ir", "1d", 0.5, 0.5, 0.5], ["Ir", "2h", 0.5, 0.5, 0.2542], ["Ir", "4i", 0, 0.5, 0.1273], ["Ir", "4i", 0, 0.5, 0.3833]], "relaxed_in": "r²SCAN", "starting_structure": "a guess, made by putting other elements into another crystal's structure, and relaxing or resizing it with learned potentials"}, "ground_state": {"method": "r²SCAN", "program": "our DFT code", "energy_above_hull_meV_per_atom": 1, "magnetic_order": "none"}, "run_times": {"this_property": ["Our DFT code, r²SCAN single point with Bader charges (16 atoms, 864 k-points): 18 s on 16 vCPUs (AMD EPYC)."]}}